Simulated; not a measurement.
{"formula": "Cs2AgInAt6", "space_group": "Fm-3m", "property": "orbital make-up of the electronic states", "method": {"name": "r²SCAN+rVV10, with Löwdin's projections of the states", "program": "our DFT code", "known_error": "In our tests on 61 crystals, our DFT code and VASP agreed within 0.05 eV on a centre and 1 point on a share nine times in ten, but another choice of orbitals often changes a share by 10 to 60% of itself, and typically moves a centre by 0.1 eV, or by 0.3 for an early metal's d and 0.7 for a metal's p."}, "notes": ["Our DFT code projects the states on free atoms' orbitals, made orthogonal by Löwdin's method, and our own script averages over energy, so counts and shares are approximate.", "A shell's centre is the mean energy of the middle 80% of its filled states, over all its element's atoms, and its marks are the means around their 10% and 90% points. Its count includes its share of the bonds, so a formally empty shell has one too.", "Energies are from the Fermi level, and states are counted down to −12 eV, or −17 for Cs 5p, In 5s, In 5p and At 6p. A shell may have gaps between its marks, so its centre is a mean and needn't be a level. Weight in a distant band can pull a mark far out, and the centre too.", "Densities of states are of both spins, and are converged to about 5%, except beside narrow peaks and in dips. Those at the Fermi level are averaged over about 0.1 eV, so beside a steep edge they take in its tail.", "The empty d shell of Cs isn't projected on, though those of Ca, Sr and Ba are. So the other atoms' figures take in part of that weight, and can read up to about a fifth higher than they would beside one of those three.", "The rest of the states lies in shells that aren't named, such as most elements' outer s, or in no orbital, as between the atoms. Most metals' empty p shells aren't projected on, so their neighbours' counts and shares take in part of that weight.", "These states are calculated without spin–orbit coupling, which would split At 6p, Cs 5p and In 5p.", "The remaining notes are on the crystal's structure and ground state.", "Nearly all the compounds of At from which the hull is built are copies of like elements' compounds, so a missing competing phase is likelier than usual.", "Spin–orbit coupling, left out unless a result names it, is strong in At. In our r²SCAN tests it raised four astatides' formation energies by 0.2 eV per At atom, lowered KAtF₄'s by as much, and narrowed the astatides' gaps by up to 0.9 eV."], "caution": "The crystal's structure or ground state is in some doubt; see the notes after the results.", "structure": {"cell": {"a": 12.105}, "sites": [["Cs", "8c", 0.25, 0.25, 0.25], ["Ag", "4a", 0, 0, 0], ["In", "4b", 0.5, 0.5, 0.5], ["At", "24e", 0.2498, 0, 0]], "relaxed_in": "r²SCAN+rVV10", "starting_structure": "a guess, made by putting other elements into another crystal's structure, with its cell estimated from like compounds, by learned potentials and a fit to DFT's volumes"}, "values": {"filled_shells": {"Cs 5p": {"electrons_per_atom": 6.0, "centre_eV": -8.05, "lower_mark_eV": -8.1, "upper_mark_eV": -8.0}, "Ag 4d": {"electrons_per_atom": 9.9, "centre_eV": -3.62, "lower_mark_eV": -4.1, "upper_mark_eV": -2.1}, "In 5s": {"electrons_per_atom": 1.2, "centre_eV": -5.35, "lower_mark_eV": -9.0, "upper_mark_eV": -2.3}, "In 5p": {"electrons_per_atom": 1.7, "centre_eV": -5.03, "lower_mark_eV": -14.2, "upper_mark_eV": -1.2}, "At 6p": {"electrons_per_atom": 5.4, "centre_eV": -1.49, "lower_mark_eV": -3.6, "upper_mark_eV": -0.4}}, "states_at_the_fermi_level_per_eV_per_atom": null, "mean_states_per_eV_per_atom_in_ranges_from_the_fermi_level": {"−1.5 to 0 eV": 1.24, "−0.3 to 0 eV": 0.77, "0 to 0.3 eV": 0.05, "0 to 1.5 eV": 0.075}, "shares_at_the_fermi_level_percent": {"At 6p": 83, "Ag 4d": 11, "In 5s": 2, "In 5p": 1, "the rest": 3}, "states_at_the_fermi_level_per_eV_per_atom_of_its_element": null}, "ground_state": {"method": "r²SCAN+rVV10", "program": "our DFT code", "energy_above_hull_meV_per_atom": 30, "magnetic_order": "none"}, "notes_on_the_results": {"notes": ["No value is given for the states at the Fermi level, since the states vary too steeply with energy there for an average to describe them.", "Within 1.5 eV of the Fermi level the density of states, per eV and atom and averaged over about 0.1 eV, is highest (1.76) at −0.75 eV. It stays above half of that from −1.33 to −0.18 eV. Within 1.5 eV of the Fermi level it is lowest (0.034) at +0.20 eV.", "The remaining notes are on the crystal's structure and ground state.", "The ground state's bands, in r²SCAN+rVV10, touch or overlap only slightly, and that functional can close a real gap."]}, "run_times": {"this_property": ["Our DFT code, r²SCAN+rVV10 single point with density of states (10 atoms, 5×5×5 k-mesh, 10×10×10 k-mesh for the density of states): 28 s on 16 vCPUs (Intel Xeon)."]}}